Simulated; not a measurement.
{"formula": "Ba5B4TeO14", "space_group": "P4/mnc", "property": "elastic stiffness", "method": {"name": "r²SCAN, from the stresses under strains of about 1% with the atoms relaxed, at 0 K", "program": "dft", "known_error": "In our tests of r²SCAN on semiconductors and insulators without moments, the bulk modulus was typically 6% from the measured one (167 crystals), and the shear modulus 4%, mostly too high (57)."}, "notes": ["The constants are the independent ones, in Voigt's notation, with x along a and y in the plane of a and b.", "The first three moduli are a polycrystal's, as Hill's means of Reuss's and Voigt's bounds, and they give the sound speeds and the Debye temperature. The hydrostatic bulk modulus is a single crystal's, in the limit of zero pressure. The minimum conductivity is Cahill's estimate of what vibrations alone would carry in the same solid fully disordered, at high temperature, and isn't the crystal's.", "An elastically stable crystal can still have unstable vibrations.", "The values leave out spin–orbit coupling.", "The remaining notes are on the crystal's structure and ground state.", "The gap in r²SCAN is typically 20 to 30% too narrow, by our tests."], "structure": {"cell": {"a": 7.951, "c": 10.875}, "sites": [["Ba", "2a", 0, 0, 0], ["Ba", "8g", 0.1645, 0.6645, 0.25], ["B", "8h", 0.1494, 0.3721, 0], ["Te", "2b", 0, 0, 0.5], ["O", "4e", 0, 0, 0.3263], ["O", "8h", 0.2525, 0.5219, 0], ["O", "16i", 0.103, 0.3069, 0.1098]], "relaxed_in": "r²SCAN", "starting_structure": "a guess, made by putting other elements into another crystal's structure, and relaxing or resizing it with learned potentials"}, "values": {"bulk_modulus_GPa": 76.7, "shear_modulus_GPa": 33.8, "young_modulus_GPa": 88.5, "poisson_ratio": 0.31, "elastically_stable": true, "elastic_constants_GPa": {"C11": 106, "C12": 57.8, "C13": 53.6, "C33": 157, "C44": 30.5, "C66": 45.4}, "density_g_per_cm3": 5.22, "hydrostatic_bulk_modulus_GPa": 75.8, "bulk_modulus_bounds_GPa": [75.8, 77.7], "shear_modulus_bounds_GPa": [32.8, 34.9], "universal_anisotropy_index": 0.35, "bulk_over_shear_modulus": 2.27, "young_moduli_along_x_y_z_GPa": [69.9, 69.9, 122], "linear_compressibilities_along_x_y_z_per_TPa": [5.18, 5.18, 2.83], "longitudinal_sound_speed_km_per_s": 4.83, "transverse_sound_speed_km_per_s": 2.54, "mean_sound_speed_km_per_s": 2.85, "debye_temperature_K": 349, "minimum_lattice_thermal_conductivity_W_per_m_K": 0.94}, "ground_state": {"method": "r²SCAN", "program": "dft", "energy_above_hull_meV_per_atom": 0, "magnetic_order": "none"}, "run_times": {"this_property": ["r²SCAN relaxation in a fixed cell for the elastic constants, 5 runs (48 atoms, 36 k-points): from 15 s (1 step) to 39 s (6 steps) on 16 vCPUs (AMD EPYC), summing to 2.5 min."]}}